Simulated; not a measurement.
{"material": "Fm-3m PaN(100) on Pnma NaMgF₃(101)", "family": "metals on semiconductors and insulators", "design": {"substrate": "NaMgF3", "film": "PaN", "fit": 1}, "method": "One abrupt interface between two stoichiometric slabs in vacuum, at 0 K, with the film strained to the substrate. Indices are on the axes of each space group's standard setting. Each crystal was relaxed beforehand in r²SCAN+rVV10 in VASP. The learned potential PET-MAD ranked its faces and endings, and with D3 chose the arrangement, and but for magnetic metals and some other magnets set the film's thinning and inner displacements and each slab's far face, which DFT holds as they are. r²SCAN+rVV10 in our DFT code (PAW, 480 eV, dipole correction) relaxed up to 6 Å on each side of the interface, and the same atoms of each slab alone, for up to three pairs of endings. The values are those of the pair with the highest work of separation less the cost of its two cuts, which is the potential's less what the bare slabs gain in DFT. Band edges are those of the unstrained bulk crystals in HSE06, plus any spin–orbit shift from r²SCAN in VASP, lined up by the atoms' potentials in each slab's middle, and followed to the interface along any field there.", "check_against_measurements": {"summary": "The barriers were compared with published measurements on 249 pairs, whatever face was measured and with a pair's two barriers related by its measured gap, and were 0.45 eV off for electrons and 0.53 for holes (root mean square), with the largest misses on wide gaps. Their differences between two substrates under one metal beat predicting none, though for electrons only narrowly without the gaps of over 5 eV, but those between two metals on one substrate didn't: they were 0.44 eV off against 0.38, though 70% of those measured at 0.2 eV or more had the right sign. The works were compared with those of 62 pairs, mostly from liquid drops on ceramics or glass and then raised by 28% (the median by which the solid metals' calculated surface energies exceed their liquids' measured surface tensions), and were 0.76 J/m² too high on average, most of all on nitrides, SiC and diamond, and their differences were worse than predicting none (1.04 against 0.54 J/m²). The dipole is unchecked. Where two metals' barriers were calculated to differ by 0.65 eV or more, the measured difference was typically a third of that, so a ranking of metals is the calculation's, and may not hold in real contacts. The 25 electron barriers that were calculated at 0.6 eV or less, with 1.5 eV or more for holes, were 0.5 eV too low on average. About a fifth of the library was added after this comparison: most of its magnets, ordered alloys and semimetals, every crystal of over 24 atoms, and those with Pr, Nd or a noble gas. Eleven electron barriers with those metals, seven of them Cr's, were then 0.77 eV off, or 0.43 without Cr on BN, which was 2.2 eV too low. Three more were stopped unfinished.", "properties": {"electron barrier": {"bar": "missed, with an error in a change of substrate of 0.63 eV, against a bar of 0.40 and 1.31 for predicting no change", "least_change_taken_as_resolved": "0.65 eV"}, "hole barrier": {"bar": "missed, with an error in a change of substrate of 0.80 eV, against a bar of 0.40 and 1.71 for predicting no change", "least_change_taken_as_resolved": "0.8 eV"}}, "failed": {"a barrier's change between two metals on one substrate": "an error of 0.44 eV, against a bar of 0.40 and 0.38 for predicting no change", "work of separation": "an error in a change of 1.04 J/m², against a bar of 0.45 and 0.54 for predicting no change"}}, "known_limit": "Against measurements of liquid metals on crystals with a gap, this method's works of separation did worse than predicting no change. They are those of ideal, clean faces, and can be many times the measured ones, above all on diamond, SiC and nitrides.", "warnings": ["Nothing tests how far the two crystals would react in time, or whether this interface could be grown. Other faces, endings or oxygen contents can give very different values."], "substrate": {"formula": "NaMgF3", "space_group": "Pnma", "lattice_lengths_A": [5.442, 7.553, 5.269], "face": "(101)", "cells_in_the_ending": 1, "outer_planes_before_relaxing": "F₄, Mg₄F at 0.5 Å, F₃ at 0.9 Å, Na₂F₄ at 2.3 Å", "on_the_relaxed_bare_face": "each element's outermost atom lies at a depth of 0.0 Å for F, 0.6 Å for Mg and 2.1 Å for Na", "hse06_gap_eV": 9.61, "r2scan_rvv10_gap_without_spin_orbit_coupling_eV": 8.16, "spin_orbit_coupling_included": false, "bare_ionisation_energy_eV": 9.76, "bare_electron_affinity_eV": 0.15}, "film": {"formula": "PaN", "space_group": "Fm-3m", "lattice_lengths_A": [4.935, 4.935, 4.935], "face": "(100)", "cells_in_the_ending": 1, "outer_planes_before_relaxing": "PaN, PaN at 2.5 Å", "on_the_relaxed_bare_face": "each element's outermost atom lies at a depth of 0.0 Å for N and 0.1 Å for Pa", "note": "The lattice lengths are the unstrained crystal's, and the bare levels the strained film's.", "bare_work_function_eV": 2.91}, "fit": "5 cells of PaN(100) on 1 of NaMgF₃(101), with [031] along [010], in 57.2 Å² and 150 atoms; the film is strained by −2.9% and −3.2% in the plane and +2.8% along its normal", "values": {"electron_barrier_eV": 1.52, "hole_barrier_eV": 8.09, "work_of_separation_J_per_m2": 0.78, "shortest_distance_across_A": 2.35, "interface_dipole_eV": 1.24}, "standard_errors": {}, "definitions": {"electron_barrier_eV": "The substrate's conduction edge less the Fermi level.", "hole_barrier_eV": "The Fermi level less the substrate's valence edge.", "work_of_separation_J_per_m2": "The energy to part the interface into two relaxed slabs, with the film still strained.", "shortest_distance_across_A": "The shortest distance between an atom of the substrate and one of the film.", "interface_dipole_eV": "How far joining raises the film's levels against the substrate's, from where a common vacuum level puts them."}, "search": ["the learned potential PET-MAD, with D3's dispersion, relaxed 32 placings of 2 pairs of endings, and has a work of separation of 1.05 J/m² for this one", "NaMgF₃ ends, before relaxing and in one cell of its face, in F₄, Mg₄F at 0.5 Å, F₃ at 0.9 Å, Na₂F₄ at 2.3 Å", "PaN ends, before relaxing and in one cell of its face, in PaN, PaN at 2.5 Å"], "other_endings": ["in the same DFT with NaMgF₃ ending in Na₂F₄, Na₂ at 0.5 Å, F₄ at 1.8 Å, Mg₄F at 2.2 Å, which ranks 0.21 J/m² behind: electron barrier 1.32 eV, hole barrier 8.29 eV, dipole +2.30 eV and work of separation 0.58 J/m², with a bare ionisation energy of 8.89 eV for NaMgF₃ and N–Na nearest across (its joined cell's furthest atom, of F, moved 0.70 Å)"], "bonding": "shortest distance across 2.35 Å (N–Mg, the film's atom first); contacts within 1.17 times their covalent radii and 0.7 Å of both atoms' shortest: N–Mg 1.7 per nm² at 2.35 Å, Pa–F 8.7 per nm² at 2.51–2.83 Å, Pa–Mg 5.2 per nm² at 3.21–3.25 Å", "structure": {"cell_A": [[7.553, 0.0, 0.0], [0.0, 7.575, 0.0], [0.0, 0.0, 44.8]], "symbols": "Na Na F F F F Na Na F F F F Mg Mg Mg Mg F F F F Na Na F F F F Na Na F F F F Mg Mg Mg Mg F F F F Na Na F F F F Na Na F F F F Mg Mg Mg Mg F F F F Na Na F F F F Na Na F F F F Mg Mg Mg Mg F F F F Na Na F F F F Na Na F F F F Mg Mg Mg Mg F F F F Pa N Pa N Pa N Pa N Pa N Pa N Pa N Pa N Pa N Pa N Pa N Pa N Pa N Pa N Pa N Pa N Pa N Pa N Pa N Pa N Pa N Pa N Pa N Pa N Pa N", "substrate_atoms": 100, "positions_from_the_learned_potential_A": [[1.89, 5.06, 7.28], [1.88, 0.77, 7.37], [4.1, 3.56, 7.35], [7.22, 3.55, 7.35], [3.42, 6.7, 7.33], [0.35, 6.7, 7.33], [5.66, 1.81, 7.58], [5.67, 5.25, 7.59], [5.66, 7.38, 8.7], [3.4, 1.41, 8.89], [0.37, 1.41, 8.89], [1.89, 3.78, 9.07], [7.52, 7.08, 9.24], [0.0, 3.31, 9.27], [3.77, 3.31, 9.27], [3.81, 7.09, 9.24], [5.66, 2.84, 9.56], [4.18, 5.21, 9.63], [7.14, 5.2, 9.62], [1.89, 6.85, 9.68], [1.89, 1.3, 10.91], [1.89, 5.01, 11.03], [4.15, 7.51, 11.14], [7.17, 7.51, 11.14], [3.39, 2.99, 11.18], [0.38, 2.99, 11.18], [5.66, 5.51, 11.32], [5.66, 1.62, 11.45], [5.66, 3.65, 12.58], [3.4, 5.31, 12.7], [0.38, 5.31, 12.7], [1.89, 0.11, 12.82], [0.0, 3.42, 13.07], [0.0, 7.21, 13.07], [3.78, 7.21, 13.07], [3.78, 3.42, 13.07], [5.66, 6.73, 13.31], [4.16, 1.53, 13.44], [7.17, 1.53, 13.44], [1.89, 3.19, 13.56], [1.89, 5.21, 14.7], [1.89, 1.32, 14.81], [4.16, 3.85, 14.95], [7.17, 3.85, 14.95], [3.4, 6.9, 14.97], [0.38, 6.9, 14.97], [5.66, 1.85, 15.11], [5.66, 5.54, 15.22], [5.66, 7.56, 16.37], [3.4, 1.65, 16.48], [0.38, 1.65, 16.48], [1.89, 4.02, 16.61], [0.0, 7.33, 16.85], [0.0, 3.54, 16.85], [3.78, 3.54, 16.85], [3.78, 7.33, 16.85], [5.66, 3.06, 17.1], [4.16, 5.44, 17.23], [7.17, 5.44, 17.23], [1.89, 7.1, 17.34], [1.89, 1.55, 18.49], [1.89, 5.23, 18.59], [4.16, 0.19, 18.73], [7.17, 0.19, 18.73], [3.4, 3.23, 18.76], [0.38, 3.23, 18.76], [5.66, 5.76, 18.9], [5.66, 1.87, 19.01], [5.64, 3.93, 20.33], [3.4, 5.54, 20.34], [0.38, 5.56, 20.31], [1.9, 0.35, 20.42], [0.0, 3.65, 20.62], [0.02, 7.47, 20.6], [3.78, 7.45, 20.6], [3.74, 3.63, 20.64], [5.68, 7.03, 20.9], [4.12, 1.75, 21.08], [7.18, 1.78, 21.06], [1.86, 3.41, 21.17], [1.89, 5.44, 22.18], [1.93, 1.56, 22.38], [3.97, 4.06, 22.67], [7.23, 4.21, 22.59], [3.46, 7.02, 22.57], [0.47, 7.14, 22.53], [5.65, 1.97, 22.7], [5.56, 5.69, 22.6], [5.73, 0.08, 24.02], [3.55, 1.75, 24.04], [0.23, 1.93, 24.0], [1.77, 3.91, 24.91], [0.12, 0.05, 24.33], [7.43, 3.82, 24.45], [3.68, 3.59, 24.55], [3.86, 7.43, 24.41], [5.62, 3.21, 24.84], [4.07, 5.51, 25.0], [7.31, 5.79, 24.98], [1.99, 7.53, 25.04], [5.7, 2.14, 37.46], [4.93, 7.45, 37.52], [4.94, 7.44, 35.0], [5.69, 2.14, 35.1], [5.7, 2.14, 32.49], [4.94, 7.44, 32.49], [4.94, 7.46, 29.95], [5.7, 2.15, 29.82], [5.72, 2.17, 27.34], [4.87, 7.53, 27.34], [7.21, 6.69, 37.46], [6.44, 4.42, 37.52], [6.45, 4.41, 35.0], [7.2, 6.69, 35.1], [7.21, 6.68, 32.49], [6.45, 4.41, 32.49], [6.45, 4.4, 29.98], [7.2, 6.69, 29.91], [7.18, 6.61, 27.49], [6.5, 4.38, 27.52], [2.68, 0.63, 37.46], [1.91, 5.93, 37.52], [1.92, 5.93, 35.0], [2.67, 0.63, 35.1], [2.68, 0.62, 32.49], [1.92, 5.93, 32.49], [1.93, 5.93, 30.01], [2.67, 0.63, 29.9], [2.6, 0.65, 27.46], [1.89, 5.94, 27.59], [4.19, 5.17, 37.46], [3.42, 2.9, 37.52], [3.43, 2.9, 35.0], [4.18, 5.17, 35.1], [4.19, 5.17, 32.49], [3.43, 2.9, 32.49], [3.44, 2.89, 29.94], [4.19, 5.18, 29.95], [4.21, 5.25, 27.52], [3.51, 2.98, 27.3], [1.17, 3.66, 37.46], [0.4, 1.39, 37.52], [0.41, 1.38, 35.0], [1.16, 3.66, 35.1], [1.17, 3.65, 32.49], [0.41, 1.38, 32.49], [0.4, 1.38, 29.97], [1.16, 3.66, 29.93], [1.26, 3.65, 27.51], [0.36, 1.35, 27.44]], "relaxed_positions_A": [[1.89, 5.06, 7.28], [1.88, 0.77, 7.37], [4.1, 3.56, 7.35], [7.22, 3.55, 7.35], [3.42, 6.7, 7.33], [0.35, 6.7, 7.33], [5.66, 1.81, 7.58], [5.67, 5.25, 7.59], [5.66, 7.38, 8.7], [3.4, 1.41, 8.89], [0.37, 1.41, 8.89], [1.89, 3.78, 9.07], [7.52, 7.08, 9.24], [0.0, 3.31, 9.27], [3.77, 3.31, 9.27], [3.81, 7.09, 9.24], [5.66, 2.84, 9.56], [4.18, 5.21, 9.63], [7.14, 5.2, 9.62], [1.89, 6.85, 9.68], [1.89, 1.3, 10.91], [1.89, 5.01, 11.03], [4.15, 7.51, 11.14], [7.17, 7.51, 11.14], [3.39, 2.99, 11.18], [0.38, 2.99, 11.18], [5.66, 5.51, 11.32], [5.66, 1.62, 11.45], [5.66, 3.65, 12.58], [3.4, 5.31, 12.7], [0.38, 5.31, 12.7], [1.89, 0.11, 12.82], [0.0, 3.42, 13.07], [0.0, 7.21, 13.07], [3.78, 7.21, 13.07], [3.78, 3.42, 13.07], [5.66, 6.73, 13.31], [4.16, 1.53, 13.44], [7.17, 1.53, 13.44], [1.89, 3.19, 13.56], [1.89, 5.21, 14.7], [1.89, 1.32, 14.81], [4.16, 3.85, 14.95], [7.17, 3.85, 14.95], [3.4, 6.9, 14.97], [0.38, 6.9, 14.97], [5.66, 1.85, 15.11], [5.66, 5.54, 15.22], [5.66, 7.56, 16.37], [3.4, 1.65, 16.48], [0.38, 1.65, 16.48], [1.89, 4.02, 16.61], [0.0, 7.33, 16.85], [0.0, 3.54, 16.85], [3.78, 3.54, 16.85], [3.78, 7.33, 16.85], [5.66, 3.06, 17.1], [4.16, 5.44, 17.23], [7.17, 5.44, 17.23], [1.89, 7.1, 17.34], [1.89, 1.55, 18.49], [1.89, 5.23, 18.59], [4.16, 0.19, 18.73], [7.17, 0.19, 18.73], [3.4, 3.23, 18.76], [0.38, 3.23, 18.76], [5.66, 5.76, 18.9], [5.66, 1.87, 19.01], [5.64, 3.91, 20.22], [3.4, 5.54, 20.29], [0.37, 5.56, 20.24], [1.91, 0.37, 20.38], [-0.01, 3.67, 20.65], [0.03, 7.45, 20.63], [3.78, 7.43, 20.65], [3.74, 3.64, 20.68], [5.68, 6.98, 20.89], [4.13, 1.75, 21.03], [7.14, 1.78, 21.0], [1.85, 3.42, 21.17], [1.93, 5.36, 22.47], [1.98, 1.56, 22.42], [3.99, 4.02, 22.63], [7.15, 4.23, 22.54], [3.5, 7.03, 22.58], [0.54, 7.15, 22.5], [5.62, 2.04, 22.7], [5.52, 5.72, 22.73], [5.78, 0.15, 23.93], [3.6, 1.75, 23.99], [0.23, 1.99, 23.86], [1.75, 4.05, 24.57], [0.14, 0.12, 24.29], [7.39, 3.86, 24.42], [3.64, 3.55, 24.66], [3.94, 7.46, 24.48], [5.6, 3.19, 24.73], [4.11, 5.51, 24.83], [7.3, 5.84, 24.82], [2.01, 7.57, 24.86], [5.63, 2.24, 37.19], [4.86, 7.54, 37.25], [4.88, 7.53, 34.73], [5.63, 2.24, 34.84], [5.63, 2.23, 32.22], [4.88, 7.54, 32.22], [4.87, 7.55, 29.72], [5.64, 2.23, 29.67], [5.66, 2.25, 27.19], [4.82, 7.58, 27.01], [7.14, 6.78, 37.19], [6.37, 4.51, 37.25], [6.39, 4.5, 34.73], [7.14, 6.78, 34.84], [7.14, 6.78, 32.22], [6.39, 4.51, 32.22], [6.38, 4.5, 29.76], [7.13, 6.78, 29.75], [7.11, 6.68, 27.33], [6.43, 4.46, 27.25], [2.61, 0.72, 37.19], [1.84, 6.03, 37.25], [1.85, 6.02, 34.73], [2.61, 0.72, 34.84], [2.61, 0.72, 32.22], [1.86, 6.02, 32.22], [1.85, 6.02, 29.78], [2.61, 0.73, 29.73], [2.53, 0.72, 27.29], [1.85, 6.02, 27.31], [4.12, 5.27, 37.19], [3.35, 3.0, 37.25], [3.37, 2.99, 34.73], [4.12, 5.27, 34.84], [4.12, 5.26, 32.22], [3.37, 2.99, 32.22], [3.38, 2.99, 29.71], [4.12, 5.27, 29.76], [4.14, 5.33, 27.34], [3.44, 3.04, 26.94], [1.1, 3.75, 37.19], [0.33, 1.48, 37.25], [0.34, 1.47, 34.73], [1.1, 3.75, 34.84], [1.1, 3.75, 32.22], [0.34, 1.48, 32.22], [0.34, 1.47, 29.74], [1.1, 3.74, 29.74], [1.18, 3.75, 27.33], [0.31, 1.43, 27.14]], "largest_force_eV_per_A": 0.072}, "run_times": ["structure search with the learned potential PET-MAD and D3 (150 atoms): 299 s on 16 vCPUs (AMD EPYC).", "r²SCAN+rVV10 potentials and edges of a bulk crystal in our DFT code (20 atoms): 5 s on 16 vCPUs (AMD EPYC).", "HSE06 band edges of a bulk crystal in our DFT code (20 atoms): 13 s on 16 vCPUs (AMD EPYC).", "r²SCAN+rVV10 relaxation of a slab in our DFT code, 3 runs (50 to 150 atoms): 309 to 3,862 s each on 16 vCPUs (AMD EPYC).", "r²SCAN+rVV10 single point of a slab in our DFT code, 3 runs (50 to 150 atoms): 256 to 2,010 s each on 16 vCPUs (AMD EPYC).", "r²SCAN+rVV10 relaxation of a slab in our DFT code, 2 runs (100 atoms): 49 to 51 s each on 16 vCPUs (AMD EPYC).", "r²SCAN+rVV10 single point of a slab in our DFT code, 2 runs (100 atoms): 54 to 93 s each on 16 vCPUs (AMD EPYC, Intel Xeon)."]}